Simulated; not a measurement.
{"formula": "Ca4P6N12S", "space_group": "I-43m", "property": "lattice thermal conductivity", "of": {"temperature_K": 300}, "method": {"name": "the phonons' Boltzmann equation with three-phonon, four-phonon and isotope scattering, and wave-like tunnelling between branches, on forces from r²SCAN", "program": "The DFT code, phono3py 4.13 and FourPhonon 1.3, with our own scripts for the force constants", "known_error": "In our test of r²SCAN near 300 K on 44 crystals that are bonded in three dimensions, it lay typically 13% above single crystals' measured values and 50% above polycrystals', and one in ten was off by a factor of 2."}, "notes": ["The crystal is taken as perfectly ordered, and any mixing of its elements on one kind of site, as in a solid solution, would usually lower the conductivity, and greatly if their masses differ widely.", "The conductivity is a mean over directions, for the perfect lattice as it is at 0 K, whether or not that survives to this temperature.", "The force constants were fitted to the forces in 48 randomly displaced supercells, with Born charges found by perturbation theory with r²SCAN.", "The strongest bonds set the cubic forces' share, which says little of a loosely held atom.", "The carriers' medians are weighted by the heat that each mode carries, and that of the free path needn't be the product of the other two. These medians follow whichever modes still carry the heat, so more scattering can raise them.", "Branches are counted from the lowest at each wavevector.", "The phonons' mesh has 343 wavevectors, and a listed mode's share of the heat is that of all its equivalent wavevectors together. The modes nearest Γ also stand for the longer waves that the mesh misses, so their shares, and those of the lowest frequencies, depend on the mesh. The four-phonon rates are sampled at random, so the lifetime and share of a mode that is scattered mostly that way can be far off.", "Tunnelling between branches is in the conductivity, and is left out of the shares of the heat and of the medians.", "The grains' walls are taken to scatter every phonon.", "Wavevectors q are in the reciprocal axes of the conventional cell.", "The remaining notes are on the crystal's structure and ground state.", "The gap in r²SCAN is typically 20 to 30% too narrow, by our tests."], "values": {"conductivity_W_per_m_K": 4.6, "isotopically_pure_conductivity_W_per_m_K": 4.8, "conductivity_in_100_nm_grains_W_per_m_K": 3.8, "frequency_below_which_heat_is_carried_in_100_nm_grains_cm-1": {"50%": 144, "90%": 500}, "percent_of_heat_by_the_lowest_three_branches_in_100_nm_grains": 35, "lattice_thermal_diffusivity_mm2_per_s": 2.5, "isochoric_heat_capacity_MJ_per_m3_K": 1.82, "heat_carriers": {"median_free_path_nm": 7.2, "median_speed_km_per_s": 3.1, "median_lifetime_ps": 2.8, "percent_of_heat_capacity_that_carries_half_the_heat": 4.2}, "frequency_below_which_heat_is_carried_cm-1": {"50%": 114, "90%": 461}, "percent_of_heat_by_frequency_cm-1": {"0 to 100": 43, "100 to 200": 26, "200 to 300": 10, "300 to 400": 7, "400 to 500": 6, "500 to 600": 4, "over 600": 4}, "percent_of_heat_by_branch": {"1": 19, "2": 17, "3": 9, "4": 4, "5": 4, "6": 2, "7 to 69": 45}, "modes_that_carry_the_most_heat": [{"branch": 2, "at": "q = (1/7, 1/7, 0)", "equivalent_wavevectors": 12, "frequency_cm-1": 40, "speed_km_per_s": 4.6, "lifetime_ps": 27, "percent_of_heat": 11.4}, {"branch": 1, "at": "q = (1/7, 1/7, 0)", "equivalent_wavevectors": 12, "frequency_cm-1": 32, "speed_km_per_s": 4.1, "lifetime_ps": 30, "percent_of_heat": 10.0}, {"branch": 1, "at": "q = (2/7, 1/7, 1/7)", "equivalent_wavevectors": 24, "frequency_cm-1": 57, "speed_km_per_s": 3.5, "lifetime_ps": 10, "percent_of_heat": 3.5}, {"branch": 3, "at": "q = (1/7, 1/7, 0)", "equivalent_wavevectors": 12, "frequency_cm-1": 68, "speed_km_per_s": 7.8, "lifetime_ps": 2.8, "percent_of_heat": 3.3}, {"branch": 12, "at": "q = (3/7, 1/7, 0)", "equivalent_wavevectors": 24, "frequency_cm-1": 162, "speed_km_per_s": 4.9, "lifetime_ps": 3.1, "percent_of_heat": 1.9}, {"branch": 2, "at": "q = (2/7, 1/7, 1/7)", "equivalent_wavevectors": 24, "frequency_cm-1": 58, "speed_km_per_s": 3.6, "lifetime_ps": 4.8, "percent_of_heat": 1.8}, {"branch": 1, "at": "q = (2/7, 2/7, 0)", "equivalent_wavevectors": 12, "frequency_cm-1": 62, "speed_km_per_s": 3.4, "lifetime_ps": 9.8, "percent_of_heat": 1.5}, {"branch": 2, "at": "q = (2/7, 0, 0)", "equivalent_wavevectors": 6, "frequency_cm-1": 52, "speed_km_per_s": 4.4, "lifetime_ps": 7.4, "percent_of_heat": 1.2}], "heat_capacity_weighted_anharmonic_linewidth_percent_of_frequency": 1.6, "cubic_forces_at_classical_thermal_displacements_percent_of_harmonic": 12, "four_phonon_percent_of_heat_carrying_phonons_scattering": 15, "tunnelling_percent_of_conductivity": 13}, "structure": {"cell": {"a": 8.662}, "sites": [["Ca", "8c", 0.1802, 0.1802, 0.1802], ["P", "12d", 0.25, 0.5, 0], ["N", "24g", 0.1503, 0.1503, 0.4497], ["S", "2a", 0, 0, 0]], "relaxed_in": "r²SCAN", "starting_structure": "a guess, made by putting other elements into another crystal's structure, and relaxing or resizing it with learned potentials"}, "ground_state": {"method": "r²SCAN", "program": "dft", "energy_above_hull_meV_per_atom": 1, "magnetic_order": "none"}, "notes_on_the_results": {"notes": ["The conductivity would be 23% higher without four-phonon scattering, and unchanged in the relaxation-time approximation.", "Our own correction for the longest sound waves, which phono3py's mesh samples poorly, gives 10% of the conductivity.", "Tunnelling isn't calculated again for the mean values without four-phonon scattering, with one isotope of each element and in grains, but is held at 0.58 W/(m K).", "By the fitted force constants, the lowest optical mode at Γ is 85 cm⁻¹, with 54% of its kinetic energy on Ca, 32% on N and 14% on P; and the lowest mode of the waves that double the cell, at N, is 68 cm⁻¹, with 42% of its kinetic energy on Ca, 23% on S, 22% on N and 13% on P.", "A separate calculation of its harmonic spectrum, by frozen waves, found no imaginary mode at its own wavevectors."]}, "run_times": {"this_property": ["Drawing of randomly displaced supercells: 2 s on 4 vCPUs (Intel Xeon).", "r²SCAN single point, 46 runs: from 6 s (69 atoms, 4 k-points) to 33 s (115 atoms, 2×2×2 k-mesh) on 16 vCPUs, summing to 9.8 min.", "r²SCAN single point, 6 runs: from 13 s (69 atoms, 2 k-points) to 26 s (115 atoms, 1 k-point) on 4 vCPUs, summing to 1.7 min.", "r²SCAN DFPT permittivity and Born charges with their ground state (23 atoms, 3×3×3 k-mesh, further k-points of its own for the field's response): 17 s on 16 vCPUs (AMD EPYC).", "phono3py and FourPhonon, phonon Boltzmann transport with three-phonon scattering and randomly sampled four-phonon processes, after a fit of force constants to given forces (23 atoms, 343 three-phonon q-points): 2.1 min on 16 vCPUs (AMD EPYC).", "Together these used 3.4 vCPU-hours."]}}